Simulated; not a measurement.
{"formula": "CmVO4", "space_group": "I4_1/amd", "property": "effective masses", "method": {"name": "r²SCAN without spin–orbit coupling or phonons, as the bare bands' conductivity masses, averaged over each edge's carriers at 300 K", "program": "The DFT code and BoltzTraP2 26.3.1"}, "notes": ["A carrier's mass is the harmonic mean over directions.", "The distance to the next band is the least at one k-point, among the states within 0.1 eV of the edge.", "The moments are held in their order, which a real crystal may have lost at 300 K. Another order, even of nearly the same energy, can halve or double a heavy mass.", "In reality an actinide's 5f bands are much changed by spin–orbit coupling and by correlation, which are left out, so the figures for any edge that is made of them are only a rough guide.", "The remaining notes are on the crystal's structure and ground state.", "Nearly all the compounds of Cm from which the hull is built are copies of like elements' compounds, so a missing competing phase is likelier than usual.", "The gap in r²SCAN is typically 20 to 30% too narrow, by our tests.", "With spin–orbit coupling a gap in r²SCAN is usually too narrow, so it needn't be nearer the real one than the gap without.", "r²SCAN can choose the wrong magnetic order, or give one to a crystal that really has none."], "caution": "Some of these results are doubtful; see the notes after them.", "values": {"electron_mass_mₑ": 1.3, "electron_masses_by_direction_mₑ": {"in the ab plane": 1.4, "along c": 1.1}, "electron_density_of_states_mass_mₑ": 1.2, "effective_density_of_conduction_states_at_300_K_per_cm3": 3.5e+19, "conduction_bottom_at": "Γ", "distance_to_the_next_conduction_band_of_its_spin_eV": 0.53, "hole_mass_mₑ": 10, "hole_masses_by_direction_mₑ": {"in the ab plane": 20, "along c": 5.2}, "hole_density_of_states_mass_mₑ": 13, "effective_density_of_valence_states_at_300_K_per_cm3": 1.2e+21, "valence_top_at": "Γ", "distance_to_the_next_valence_band_of_its_spin_eV": 0.0}, "structure": {"origin_choice": 2, "cell": {"a": 7.302, "c": 6.415}, "sites": [["Cm", "4a", 0, 0.75, 0.125], ["V", "4b", 0, 0.25, 0.375], ["O", "16h", 0, 0.0689, 0.2059]], "relaxed_in": "r²SCAN", "starting_structure": "a guess, made by putting other elements into another crystal's structure, with its cell estimated from like compounds, by learned potentials and a fit to DFT's volumes"}, "ground_state": {"method": "r²SCAN", "program": "dft", "energy_above_hull_meV_per_atom": 0, "magnetic_order": "antiferromagnetic"}, "notes_on_the_results": {"notes": ["Two bands of one spin meet at the valence top, to within 5 meV."], "on_the_method": {"known_error": "We have no test on magnets or on bands as narrow as its holes', whose masses depend strongly on the functional, and whose real carriers often hop as small polarons."}}, "run_times": {"this_property": ["r²SCAN single point with band energies, 5 runs (12 atoms, 6×6×6 k-mesh, spin-polarised): from 18 s (bands at 40 k-points) to 62 s (bands at 320 k-points) on 16 vCPUs, summing to 2.9 min.", "BoltzTraP2, band interpolation and Boltzmann transport (12 atoms, 16 bands, 146 irreducible k-points): 13 s on 4 vCPUs (Intel Xeon).", "Together these used 47 vCPU-minutes."]}}